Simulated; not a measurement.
{"formula": "RaSrCe2O6", "space_group": "P2_1/m", "property": "orbital make-up of the electronic states", "method": {"name": "r²SCAN, with Löwdin's projections of the states", "program": "our DFT code", "known_error": "In our tests on 61 crystals, our DFT code and VASP agreed within 0.05 eV on a centre and 1 point on a share nine times in ten, but another choice of orbitals often changes a share by 10 to 60% of itself, and typically moves a centre by 0.1 eV, or by 0.3 for an early metal's d and 0.7 for a metal's p."}, "notes": ["Our DFT code projects the states on free atoms' orbitals, made orthogonal by Löwdin's method, and our own script averages over energy, so counts and shares are approximate.", "A shell's centre is the mean energy of the middle 80% of its filled states, over all its element's atoms, and its marks are the means around their 10% and 90% points. Its count includes its share of the bonds, so a formally empty shell has one too.", "What a shell has below the lowest energy that is counted, as in the 2s bands of N, O and F, is left out, so its count can be short.", "Energies are from the valence-band top, and states are counted down to −12 eV. A shell may have gaps between its marks, so its centre is a mean and needn't be a level. Weight in a distant band can pull a mark far out, and the centre too.", "The shares of the highest filled and the lowest empty state are means over any states that are degenerate with them. Those within 0.3 eV can differ, since a flatter band nearby can outweigh that state.", "The rest of the states lies in shells that aren't named, such as most elements' outer s, or in no orbital, as between the atoms. Most metals' empty p shells aren't projected on, so their neighbours' counts and shares take in part of that weight.", "The empty d shells of Ra and Sr are projected on for the shares, and not for the counts.", "The d shells of Ra, Sr and Ce are wide enough to take in part of the neighbours' states, so their weight in the filled states can be too high.", "These states are calculated without spin–orbit coupling, which would split Ce 4f.", "The remaining notes are on the crystal's structure and ground state.", "Nearly all the compounds of Ra from which the hull is built are copies of like elements' compounds, so a missing competing phase is likelier than usual.", "The gap in r²SCAN is typically 20 to 30% too narrow, by our tests.", "With spin–orbit coupling a gap in r²SCAN is usually too narrow, so it needn't be nearer the real one than the gap without."], "structure": {"cell": {"a": 6.189, "b": 8.8, "c": 6.215, "beta": 89.96}, "sites": [["Ra", "2e", 0.0062, 0.25, 0.5225], ["Sr", "2e", 0.4991, 0.25, 0.0293], ["Ce", "2a", 0, 0, 0], ["Ce", "2d", 0.5, 0, 0.5], ["O", "2e", 0.5588, 0.25, 0.4421], ["O", "2e", 0.9102, 0.25, 1.01], ["O", "4f", 0.2104, 0.024, 0.2895], ["O", "4f", 0.2955, 0.0535, 0.7959]], "relaxed_in": "r²SCAN", "starting_structure": "a guess, made by putting other elements into another crystal's structure, with its cell estimated from like compounds, by learned potentials and a fit to DFT's volumes"}, "values": {"filled_shells": {"Ce 5d": {"electrons_per_atom": 1.5, "centre_eV": -2.21, "lower_mark_eV": -3.6, "upper_mark_eV": -1.2}, "Ce 4f": {"electrons_per_atom": 0.9, "centre_eV": -0.93, "lower_mark_eV": -1.9, "upper_mark_eV": -0.3}, "O 2p": {"electrons_per_atom": 4.9, "centre_eV": -1.36, "lower_mark_eV": -2.6, "upper_mark_eV": -0.4}}, "shares_within_0.3_eV_of_the_valence_band_top_percent": {"O 2p": 75, "Ce 4f": 14, "Sr 4d": 1, "Ce 5d": 1, "Ra 6d": 1, "the rest": 8}, "shares_within_0.3_eV_of_the_conduction_band_bottom_percent": {"Ce 4f": 98, "O 2p": 1}, "shares_of_the_highest_filled_state_percent": {"O 2p": 79, "Ce 4f": 10, "the rest": 11}, "shares_of_the_lowest_empty_state_percent": {"Ce 4f": 99, "the rest": 1}}, "ground_state": {"method": "r²SCAN", "program": "our DFT code", "energy_above_hull_meV_per_atom": 34, "magnetic_order": "none"}, "run_times": {"this_property": ["Our DFT code, r²SCAN single point with density of states, 2 runs (20 atoms, 48 k-points, 567-point k-mesh for the density of states): 95 s to 1.8 min each on 16 vCPUs (Intel Xeon).", "Of these, the runs added for the analysis of the shells (methods run: r²SCAN) used 25 vCPU-minutes.", "Of these, the runs added for the analysis of the band edges (methods run: r²SCAN) used 28 vCPU-minutes.", "A calculation may also rest on runs that weren't added for it."]}}